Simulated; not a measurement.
{"subject": "Diffusion of the Si vacancy along the Σ9 (221)[1-10] symmetric tilt boundary of CoSi2 (fluorite)", "series": ["Vacancies, alone or with a guest, diffusing along the Σ9 (221)[1-10] symmetric tilt boundary of CoSi2 (fluorite), in which the moving element changes", "Diffusion of the Si vacancy along grain boundaries of CoSi2 (fluorite), in which the boundary changes"], "method": "Plane-wave PAW r²SCAN, at a cutoff of 510 eV, with no spin–orbit coupling, zero-point energy, tunnelling or entropy. The periodic cell has 252 sites and one defect, 11.3 Å from its images. Its size is fixed, as are the atoms at its second boundary, 12.5 Å away. The perfect crystal's cell has 96 sites, and meshes that are about as dense. The perfect crystal's lowest form was also relaxed in r²SCAN in a cell of 324 sites. That changes its lowest energy by -0.12 eV in r²SCAN, and the segregation energies count from there. PBEsol and RPBE take r²SCAN's change. The perfect crystal's barriers are still the smaller cell's. A learned potential proposed the defect's forms and the hops between them, some of several atoms at once, within about 4.5 Å of the boundary. An optimiser of ours then relaxed on r²SCAN's forces the forms that might be lowest, and the forms and saddles of the lowest routes, aiming at 0.03 eV/Å, on 4 k-points and with a Gaussian smearing of 0.25 eV. Those runs had no spin. Hops in which atoms pass from site to site in a ring round the cell, or that take an antisite about half its width from the rest of the defect, were left out. Each relaxed hop was traced from end to end, in steps that move no atom by more than about 1 Å, so a short one may have no points but its ends and its top. No frequencies were calculated. Each energy is a single point on 20 k-points, with a search for lower electronic states, extrapolated from a smearing of 0.15 eV. There the program solves a few k-points and interpolates to the rest, and the search's trials take a coarser mesh. The other methods are such single points on r²SCAN's deciding structures, on 20 k-points, scaled to their own volume of CoSi2: PBEsol (390 eV, lengths × 0.9993) and RPBE (390 eV, lengths × 1.0144). Lengths, charges and moments are r²SCAN's. A route is a chain of hops that carries the defect on without end, at least partly along the named direction, and its migration barrier is its highest point over that defect's lowest form. Either element could hop into the vacancy, making antisites near it (up to three in the search's starts), so the defect is any such group that lacks one Si atom, and it travels whole. Routes that need a second vacancy are left out. The clean boundary has the crystal's composition, and a strongly bound defect may mean that a real one doesn't. Each migration barrier counts from the lowest state in its own cell, so where the boundary binds the mover it can have a higher one than the crystal and still carry more.", "known_errors": "In random cases without a gap, a second search, twice as hard and on another potential, changed the easiest direction's value by 0.03 eV on average (2% of the mean value), and by over 0.1 eV in 4 of 32, and the other direction's by 0.02 eV on average (1% of the mean value), and by over 0.1 eV in 3 of 32. In tests, mostly of metals' grain boundaries, a new search in a cell of about twice the area changed the easiest direction's value by 0.15 eV on average (8% of the mean value), and by over 0.1 eV in 7 of 12, and the other direction's by 0.13 eV on average (6% of the mean value), and by over 0.1 eV in 3 of 11. One ordered boundary or interface at 0 K isn't a real one, which is more disordered and has many routes. ", "lab_check": "Too few measurements could be compared to pass or fail our migration barriers in conducting compounds. The mean error of r²SCAN was 1.56 eV for 3 loosely measured activation energies of guests in films of TiN (205% of their size, with all of ours too high). Such measurements disagree widely, and a film may have open gaps between its grains.", "clean_boundary": {"method": "r²SCAN", "crystal": "fluorite", "sigma": 9, "disorientation_deg": 38.94, "energy_J_m2": 0.974, "excess_volume_A": 0.09, "work_of_separation_J_m2": 2.75, "roomiest_hole_radius_A": 2.41, "roomiest_hole_radius_in_the_bulk_A": 2.3, "repeat_in_coincidence_cells": 1, "found_by": "A search of 718 trials on interatomic potentials, ranked by the learned PET-MAD, varied the grains' slide, the boundary's number of atoms and its repeat, at the crystal's composition. r²SCAN relaxed the lowest candidates, and this is the lowest of those that ended soundly, or the simplest that ties with it. Another form lies within 3% of its energy."}, "in_the_perfect_crystal": [{"defect": "the Si vacancy", "searched": {"PET-MAD": {"starts": 70, "forms": 35, "paths": 66}, "r²SCAN": {"forms": 8, "paths": 1, "further_tops_looked_at": 3}}, "forms": [{"form": "A", "emptiest_Si_site_before_it_was_emptied": {"neighbours_A": {"Co": [2.3, 2.3, 2.3, 2.3], "Si": [2.66, 2.66, 2.66, 2.66, 2.66, 2.66]}, "next_atom_beyond_those_A": 3.76, "Voronoi_volume_A3": 13.5}, "nearest_atom_to_that_site_now_A": 2.15, "over_the_lowest_form_eV": {"r²SCAN": 0.0}}, {"form": "B", "antisites": ["Co on Si, 2.3 Å from the empty site"], "element_of_the_empty_site": "Co", "emptiest_Co_site_before_it_was_emptied": {"neighbours_A": {"Si": [2.3, 2.3, 2.3, 2.3, 2.3, 2.3, 2.3, 2.3]}, "next_atom_beyond_those_A": 3.76, "Voronoi_volume_A3": 10.6}, "nearest_atom_to_that_site_now_A": 2.14, "over_the_lowest_form_eV": {"r²SCAN": 0.69}}, {"form": "C", "atoms_between_sites": ["Co"], "element_of_the_empty_site": "Co", "emptiest_Co_site_before_it_was_emptied": {"neighbours_A": {"Si": [2.3, 2.3, 2.3, 2.3, 2.3, 2.3, 2.3, 2.3]}, "next_atom_beyond_those_A": 3.76, "Voronoi_volume_A3": 10.6}, "nearest_atom_to_that_site_now_A": 2.27, "host_atoms_well_off_their_sites": 1, "over_the_lowest_form_eV": {"r²SCAN": 0.75}}, {"form": "D", "antisites": ["Co on Si, 4.4 Å from the empty site"], "element_of_the_empty_site": "Co", "emptiest_Co_site_before_it_was_emptied": {"neighbours_A": {"Si": [2.3, 2.3, 2.3, 2.3, 2.3, 2.3, 2.3, 2.3]}, "next_atom_beyond_those_A": 3.76, "Voronoi_volume_A3": 10.6}, "nearest_atom_to_that_site_now_A": 2.28, "over_the_lowest_form_eV": {"r²SCAN": 0.75}}, {"form": "E", "atoms_between_sites": ["Co"], "element_of_the_empty_site": "Co", "emptiest_Co_site_before_it_was_emptied": {"neighbours_A": {"Si": [2.3, 2.3, 2.3, 2.3, 2.3, 2.3, 2.3, 2.3]}, "next_atom_beyond_those_A": 3.76, "Voronoi_volume_A3": 10.6}, "nearest_atom_to_that_site_now_A": 2.23, "host_atoms_well_off_their_sites": 1, "over_the_lowest_form_eV": {"r²SCAN": 1.16}}, {"form": "F", "antisites": ["Co on Si, 4.6 Å from the empty site", "Si on Co, 2.3 Å from the empty site"], "element_of_the_empty_site": "Si", "emptiest_Si_site_before_it_was_emptied": {"neighbours_A": {"Co": [2.3, 2.3, 2.3, 2.3], "Si": [2.66, 2.66, 2.66, 2.66, 2.66, 2.66]}, "next_atom_beyond_those_A": 3.76, "Voronoi_volume_A3": 13.5}, "nearest_atom_to_that_site_now_A": 1.99, "over_the_lowest_form_eV": {"r²SCAN": 1.93}}, {"form": "G", "emptiest_Si_site_before_it_was_emptied": {"neighbours_A": {"Co": [2.3, 2.3, 2.3, 2.3], "Si": [2.66, 2.66, 2.66, 2.66, 2.66, 2.66]}, "next_atom_beyond_those_A": 3.76, "Voronoi_volume_A3": 13.5}, "nearest_atom_to_that_site_now_A": 2.07, "host_atoms_well_off_their_sites": 1, "over_the_lowest_form_eV": {"r²SCAN": 2.36}}, {"form": "H", "antisites": ["Co on Si, 3.8 Å from the empty site", "Si on Co, 4.4 Å from the empty site"], "element_of_the_empty_site": "Si", "emptiest_Si_site_before_it_was_emptied": {"neighbours_A": {"Co": [2.3, 2.3, 2.3, 2.3], "Si": [2.66, 2.66, 2.66, 2.66, 2.66, 2.66]}, "next_atom_beyond_those_A": 3.76, "Voronoi_volume_A3": 13.5}, "nearest_atom_to_that_site_now_A": 2.13, "over_the_lowest_form_eV": {"r²SCAN": 2.61}}], "main_hops": [{"hop": 1, "between_forms": ["A", "A"], "atoms_that_move_A": [["Si", 2.74]], "Si_at_the_top": {"neighbours_A": {"Co": [2.1, 2.1]}, "next_atom_beyond_those_A": 2.74, "Voronoi_volume_A3": 15.8, "Bader_charge_e": 0.88}, "top_over_its_two_ends_eV": {"r²SCAN": [1.91, 1.91]}, "top_over_the_lowest_form_eV": {"r²SCAN": 1.91}}], "lowest_route_in_any_direction": {"hops_in_a_repeat": 2, "repeat_A": 3.76, "highest_hop": 1, "migration_barrier_eV": {"r²SCAN": 1.91, "PBEsol": 1.73, "RPBE": 1.64}}}], "at_the_boundary": [{"defect": "the Si vacancy", "searched": {"PET-MAD": {"starts": 792, "forms": 286, "paths": 988}, "r²SCAN": {"forms": 12, "paths": 8, "further_tops_looked_at": 14}}, "forms": [{"form": "A", "emptiest_Si_site_before_it_was_emptied": {"height_A": 0.24, "neighbours_A": {"Co": [2.23, 2.24, 2.24], "Si": [2.36, 2.57, 2.59, 2.59]}, "next_atom_beyond_those_A": 3.05, "Voronoi_volume_A3": 14.2}, "nearest_atom_to_that_site_now_A": 1.28, "host_atoms_well_off_their_sites": 1, "over_the_lowest_form_eV": {"r²SCAN": 0.0}}, {"form": "B", "emptiest_Si_site_before_it_was_emptied": {"height_A": 0.24, "neighbours_A": {"Co": [2.23, 2.24, 2.24], "Si": [2.36, 2.57, 2.59, 2.59]}, "next_atom_beyond_those_A": 3.05, "Voronoi_volume_A3": 14.2}, "nearest_atom_to_that_site_now_A": 2.03, "host_atoms_well_off_their_sites": 2, "over_the_lowest_form_eV": {"r²SCAN": 0.54}}, {"form": "C", "emptiest_Si_site_before_it_was_emptied": {"height_A": 1.07, "neighbours_A": {"Co": [2.17, 2.22, 2.22, 2.28], "Si": [2.51, 2.6, 2.6, 2.67, 2.67]}, "next_atom_beyond_those_A": 3.43, "Voronoi_volume_A3": 12.9}, "nearest_atom_to_that_site_now_A": 1.75, "over_the_lowest_form_eV": {"r²SCAN": 0.74}}, {"form": "D", "antisites": ["Co on Si, 2.3 Å from the empty site"], "element_of_the_empty_site": "Co", "emptiest_Co_site_before_it_was_emptied": {"height_A": 0.6, "neighbours_A": {"Si": [2.17, 2.23, 2.24, 2.24, 2.27, 2.31, 2.31], "Co": [2.78]}, "next_atom_beyond_those_A": 3.64, "Voronoi_volume_A3": 10.7}, "nearest_atom_to_that_site_now_A": 1.6, "over_the_lowest_form_eV": {"r²SCAN": 0.82}}, {"form": "E", "emptiest_Si_site_before_it_was_emptied": {"height_A": 1.88, "neighbours_A": {"Co": [2.27, 2.28, 2.31, 2.31], "Si": [2.51, 2.59, 2.59, 2.63, 2.64, 2.64]}, "next_atom_beyond_those_A": 3.72, "Voronoi_volume_A3": 12.9}, "nearest_atom_to_that_site_now_A": 1.56, "host_atoms_well_off_their_sites": 2, "over_the_lowest_form_eV": {"r²SCAN": 1.02}}, {"form": "F", "antisites": ["Co on Si, 2.3 Å from the empty site"], "atoms_between_sites": ["Si"], "element_of_the_empty_site": "Co", "emptiest_Co_site_before_it_was_emptied": {"height_A": 0.6, "neighbours_A": {"Si": [2.17, 2.23, 2.24, 2.24, 2.27, 2.31, 2.31], "Co": [2.78]}, "next_atom_beyond_those_A": 3.64, "Voronoi_volume_A3": 10.7}, "nearest_atom_to_that_site_now_A": 1.39, "host_atoms_well_off_their_sites": 1, "over_the_lowest_form_eV": {"r²SCAN": 1.04}}, {"form": "G", "atoms_between_sites": ["Co"], "element_of_the_empty_site": "Co", "emptiest_Co_site_before_it_was_emptied": {"height_A": 0.6, "neighbours_A": {"Si": [2.17, 2.23, 2.24, 2.24, 2.27, 2.31, 2.31], "Co": [2.78]}, "next_atom_beyond_those_A": 3.64, "Voronoi_volume_A3": 10.7}, "nearest_atom_to_that_site_now_A": 1.78, "host_atoms_well_off_their_sites": 1, "over_the_lowest_form_eV": {"r²SCAN": 1.05}}, {"form": "H", "emptiest_Si_site_before_it_was_emptied": {"height_A": 0.82, "neighbours_A": {"Co": [2.31, 2.31, 2.35, 2.48], "Si": [2.57, 2.67, 2.67, 2.67, 2.79, 2.79]}, "next_atom_beyond_those_A": 3.31, "Voronoi_volume_A3": 14.7}, "nearest_atom_to_that_site_now_A": 2.13, "over_the_lowest_form_eV": {"r²SCAN": 1.19}}, {"form": "I", "emptiest_Si_site_before_it_was_emptied": {"height_A": 0.82, "neighbours_A": {"Co": [2.31, 2.31, 2.35, 2.48], "Si": [2.57, 2.67, 2.67, 2.67, 2.79, 2.79]}, "next_atom_beyond_those_A": 3.31, "Voronoi_volume_A3": 14.7}, "nearest_atom_to_that_site_now_A": 2.1, "over_the_lowest_form_eV": {"r²SCAN": 1.19}}, {"form": "J", "emptiest_Si_site_before_it_was_emptied": {"height_A": 0.24, "neighbours_A": {"Co": [2.23, 2.24, 2.24], "Si": [2.36, 2.57, 2.59, 2.59]}, "next_atom_beyond_those_A": 3.05, "Voronoi_volume_A3": 14.2}, "nearest_atom_to_that_site_now_A": 1.92, "host_atoms_well_off_their_sites": 1, "over_the_lowest_form_eV": {"r²SCAN": 1.44}}], "main_hops": [{"hop": 1, "between_forms": ["J", "A"], "atoms_that_move_A": [["Si", 1.94]], "Si_at_the_top": {"height_A": 0.16, "neighbours_A": {"Co": [2.16, 2.25, 2.26], "Si": [2.31, 2.36]}, "next_atom_beyond_those_A": 2.61, "Voronoi_volume_A3": 13.2, "Bader_charge_e": 0.37}, "top_over_its_two_ends_eV": {"r²SCAN": [0.16, 1.6]}, "top_over_the_lowest_form_eV": {"r²SCAN": 1.6}}, {"hop": 2, "between_forms": ["A", "H"], "atoms_that_move_A": [["Si", 2.59], ["Si", 1.27]], "Si_at_the_top": {"height_A": 1.37, "neighbours_A": {"Co": [2.14, 2.48, 2.54], "Si": [2.27, 2.65]}, "next_atom_beyond_those_A": 2.96, "Voronoi_volume_A3": 16.7, "Bader_charge_e": 0.18}, "top_over_its_two_ends_eV": {"r²SCAN": [1.72, 0.53]}, "top_over_the_lowest_form_eV": {"r²SCAN": 1.72}}, {"hop": 3, "between_forms": ["I", "A"], "atoms_that_move_A": [["Si", 2.5], ["Si", 1.06]], "Si_at_the_top": {"height_A": 0.81, "neighbours_A": {"Co": [2.17, 2.17]}, "next_atom_beyond_those_A": 2.51, "Voronoi_volume_A3": 16.0, "Bader_charge_e": 0.59}, "top_over_its_two_ends_eV": {"r²SCAN": [0.86, 2.05]}, "top_over_the_lowest_form_eV": {"r²SCAN": 2.05}}], "lowest_route_along_[1-10]": {"hops_in_a_repeat": 2, "repeat_A": {"[1-10]": 3.76, "[11-4]": 0.0}, "highest_hop": 1, "migration_barrier_eV": {"r²SCAN": 1.6, "PBEsol": 1.53, "RPBE": 1.44}}, "lowest_route_along_[11-4]": {"hops_in_a_repeat": 6, "repeat_A": {"[1-10]": 0.0, "[11-4]": 11.28}, "highest_hop": 3, "migration_barrier_eV": {"r²SCAN": 2.05, "PBEsol": 1.94, "RPBE": 1.75}}}], "result": {"in the perfect crystal": {"migration_barrier_eV": {"r²SCAN": 1.91, "PBEsol": 1.73, "RPBE": 1.64}}, "along [1-10]": {"migration_barrier_eV": {"r²SCAN": 1.6, "PBEsol": 1.53, "RPBE": 1.44}}, "along [11-4]": {"migration_barrier_eV": {"r²SCAN": 2.05, "PBEsol": 1.94, "RPBE": 1.75}}, "segregation_energy_eV_negative_if_bound": {"r²SCAN": -1.37, "PBEsol": -1.46, "RPBE": -1.23}, "easiest_top_over_the_lowest_state_in_the_perfect_crystal_eV": {"r²SCAN": 0.23, "PBEsol": 0.08, "RPBE": 0.21}, "easiest_direction_less_the_perfect_crystal_eV": {"r²SCAN": -0.31, "PBEsol": -0.2, "RPBE": -0.21}, "agreement": "The methods agree on the sign. In r²SCAN, PBEsol and RPBE the migration barrier is lower along the boundary. They span 0.11 eV, or 35% of the largest.", "with_the_segregation_energy_counted": {"about": "That difference plus the segregation energy is the change in the activation energy of the flux that this defect carries, while it's dilute and in equilibrium with the perfect crystal. A strongly bound one soon fills its sites, and then gains less. Another defect may carry more.", "easiest_direction_less_the_perfect_crystal_eV": {"r²SCAN": -1.68, "PBEsol": -1.65, "RPBE": -1.43}, "agreement": "The methods agree on the sign. In r²SCAN, PBEsol and RPBE that flux has a lower activation energy along the boundary. They span 0.25 eV, or 15% of the largest."}, "log10_rates": {"about": "The common logarithm of (kT/h) exp(−E/kT), per second, with that migration barrier as E. The prefactor is assumed, and entropies and correlation are left out, so it may be off by a few powers of ten. It's for a defect that is already there.", "at_100_C": {"easiest direction": {"r²SCAN": -8.7, "PBEsol": -7.8, "RPBE": -6.6, "spread": 2.1}, "perfect crystal": {"r²SCAN": -12.9, "PBEsol": -10.5, "RPBE": -9.3, "spread": 3.6}}, "at_400_C": {"easiest direction": {"r²SCAN": 1.2, "PBEsol": 1.7, "RPBE": 2.4, "spread": 1.2}, "perfect crystal": {"r²SCAN": -1.2, "PBEsol": 0.2, "RPBE": 0.9, "spread": 2.1}}}}, "structures": {"of": "the Si vacancy, at the boundary, relaxed in r²SCAN", "cell_A": [[11.276, 0.0, 0.0], [0.0, 11.276, 0.0], [0.0, 0.0, 24.9794]], "boundary_at_z_A": 12.49, "symbols": "Co Co Co Co Co Co Co Co Co Co Co Co Si Si Si Si Si Si Si Si Si Si Si Si Si Si Si Si Si Si Si Si Si Si Si Si Si Si Si Si Si Si Co Co Co Co Co Co Co Co Co Co Co Co Co Co Co Co Co Co Co Co Co Co Co Co Co Co Co Co Co Co Co Co Co Co Co Co Co Co Co Co Co Co Co Co Co Co Co Co Co Co Co Co Co Co Co Co Co Co Co Co Co Co Co Co Co Co Co Co Co Co Co Co Si Si Si Si Si Si Si Si Si Si Si Si Si Si Si Si Si Si Si Si Si Si Si Si Si Si Si Si Si Si Si Si Si Si Si Si Si Si Si Si Si Si Si Si Si Si Si Si Si Si Si Si Si Si Si Si Si Si Si Si Si Si Si Si Si Si Si Si Si Si Si Si Si Si Si Si Si Si Si Si Si Si Si Si Si Si Si Si Si Si Si Si Si Si Si Si Si Si Si Si Si Si Si Si Si Si Si Si Si Si Si Si Si Si Si Si Si Si Si Si Si Si Si Si Si Si Si Si Si Si Si Si Si Si Si Si Si", "lowest_form_A": [[2.82, 4.99, 0.6], [0.94, 8.1, 1.35], [0.94, 2.46, 23.63], [2.82, 10.62, 24.38], [6.58, 4.99, 0.6], [4.7, 8.1, 1.35], [4.7, 2.46, 23.63], [6.58, 10.62, 24.38], [10.34, 4.99, 0.6], [8.46, 8.1, 1.35], [8.46, 2.46, 23.63], [10.34, 10.62, 24.38], [0.94, 6.16, 0.24], [0.94, 3.66, 0.82], [2.82, 9.24, 1.07], [2.82, 6.86, 1.88], [0.94, 1.26, 1.99], [0.94, 6.9, 22.99], [2.82, 1.22, 23.1], [2.82, 3.6, 23.9], [0.94, 9.29, 24.16], [0.94, 0.52, 24.74], [4.7, 6.16, 0.24], [4.7, 3.66, 0.82], [6.58, 9.24, 1.07], [6.58, 6.86, 1.88], [4.7, 1.26, 1.99], [4.7, 6.9, 22.99], [6.58, 1.22, 23.1], [6.58, 3.6, 23.9], [4.7, 9.29, 24.16], [4.7, 0.52, 24.74], [8.46, 6.16, 0.24], [8.46, 3.66, 0.82], [10.34, 9.24, 1.07], [10.34, 6.86, 1.88], [8.46, 1.26, 1.99], [8.46, 6.9, 22.99], [10.34, 1.22, 23.1], [10.34, 3.6, 23.9], [8.46, 9.29, 24.16], [8.46, 0.52, 24.74], [2.82, 0.0, 2.1], [0.94, 3.13, 3.11], [2.82, 6.26, 4.08], [0.94, 9.4, 4.88], [2.82, 1.25, 5.76], [0.95, 4.35, 6.75], [2.83, 7.51, 7.63], [0.94, 10.63, 8.39], [2.83, 2.44, 9.43], [1.0, 5.66, 10.38], [2.83, 9.15, 11.36], [1.29, 0.26, 12.03], [0.97, 6.3, 13.08], [2.83, 3.16, 13.77], [1.06, 11.18, 14.68], [2.83, 8.5, 15.41], [0.99, 5.08, 16.5], [2.83, 1.91, 17.38], [0.94, 10.03, 18.29], [2.82, 6.93, 19.15], [0.94, 3.8, 20.08], [2.82, 0.65, 20.91], [0.94, 8.77, 21.87], [2.82, 5.64, 22.85], [6.58, 0.0, 2.1], [4.7, 3.13, 3.11], [6.58, 6.25, 4.08], [4.7, 9.4, 4.88], [6.58, 1.25, 5.77], [4.7, 4.35, 6.75], [6.59, 7.47, 7.58], [4.72, 10.63, 8.39], [6.54, 2.43, 9.47], [4.66, 5.66, 10.38], [6.58, 8.75, 11.06], [4.37, 0.25, 12.03], [4.7, 6.3, 13.08], [6.53, 3.08, 13.79], [4.6, 11.18, 14.69], [6.61, 8.14, 15.59], [4.68, 5.08, 16.5], [6.57, 1.89, 17.37], [4.72, 10.03, 18.29], [6.59, 6.9, 19.2], [4.7, 3.8, 20.08], [6.58, 0.64, 20.91], [4.7, 8.77, 21.87], [6.58, 5.64, 22.87], [10.34, 0.0, 2.11], [8.46, 3.13, 3.11], [10.34, 6.25, 4.08], [8.46, 9.4, 4.88], [10.34, 1.25, 5.77], [8.46, 4.32, 6.76], [10.34, 7.47, 7.58], [8.47, 10.64, 8.42], [10.39, 2.43, 9.47], [8.47, 5.57, 10.35], [10.36, 8.75, 11.06], [8.47, 0.53, 11.93], [8.47, 6.24, 13.08], [10.41, 3.08, 13.79], [8.47, 11.3, 14.7], [10.33, 8.14, 15.59], [8.47, 4.99, 16.51], [10.37, 1.9, 17.37], [8.46, 10.03, 18.26], [10.34, 6.9, 19.2], [8.46, 3.78, 20.08], [10.34, 0.64, 20.91], [8.46, 8.78, 21.87], [10.34, 5.64, 22.87], [0.94, 9.98, 2.72], [2.82, 4.38, 2.75], [2.82, 1.87, 3.58], [0.94, 7.49, 3.61], [2.82, 10.65, 4.41], [0.94, 4.99, 4.52], [0.94, 2.52, 5.36], [2.82, 8.14, 5.4], [0.95, -0.0, 6.21], [2.82, 5.63, 6.29], [0.94, 8.74, 7.08], [2.83, 3.09, 7.16], [2.83, 0.62, 7.98], [0.96, 6.23, 8.07], [2.83, 9.42, 8.89], [0.96, 3.74, 8.94], [0.98, 1.16, 9.86], [2.83, 6.97, 9.79], [2.83, 4.32, 10.51], [0.9, 9.97, 10.51], [1.02, 7.69, 11.42], [2.83, 1.93, 11.69], [2.83, 5.13, 12.71], [2.83, 7.69, 13.28], [0.99, 1.89, 13.53], [0.97, 4.39, 14.32], [2.83, 10.26, 13.42], [2.83, 1.3, 15.23], [1.0, 6.99, 15.19], [0.9, 9.41, 16.12], [2.83, 3.79, 16.06], [0.96, 0.63, 16.94], [2.83, 6.4, 16.9], [2.83, 8.81, 17.81], [0.95, 3.18, 17.85], [2.83, 11.29, 18.71], [0.95, 5.65, 18.73], [2.82, 2.54, 19.6], [0.94, 8.17, 19.62], [0.94, 10.65, 20.5], [2.82, 5.05, 20.54], [0.94, 1.88, 21.36], [2.82, 7.51, 21.38], [2.82, 10.02, 22.23], [0.94, 4.35, 22.26], [4.7, 9.98, 2.72], [6.58, 4.38, 2.75], [6.58, 1.87, 3.58], [4.7, 7.49, 3.61], [6.58, 10.66, 4.41], [4.7, 4.99, 4.52], [4.7, 2.51, 5.36], [6.58, 8.14, 5.38], [4.7, -0.0, 6.21], [6.59, 5.59, 6.27], [4.72, 8.74, 7.08], [6.58, 3.08, 7.19], [6.58, 0.62, 8.0], [4.7, 6.23, 8.07], [6.61, 9.38, 8.83], [4.7, 3.74, 8.94], [4.68, 1.16, 9.86], [6.59, 6.86, 9.75], [6.55, 4.36, 10.52], [4.76, 9.97, 10.51], [4.64, 7.69, 11.42], [6.52, 1.81, 11.71], [6.54, 10.64, 12.24], [6.58, 5.08, 12.75], [6.6, 7.6, 13.29], [4.67, 1.89, 13.53], [4.7, 4.39, 14.32], [6.58, 10.05, 14.5], [6.54, 1.25, 15.22], [4.67, 6.99, 15.19], [4.77, 9.41, 16.12], [6.56, 3.78, 16.06], [4.69, 0.63, 16.94], [6.6, 6.27, 16.97], [6.6, 8.76, 17.85], [4.7, 3.18, 17.85], [6.59, 11.3, 18.71], [4.7, 5.65, 18.73], [6.58, 2.53, 19.59], [4.71, 8.17, 19.62], [4.7, 10.65, 20.5], [6.58, 5.03, 20.56], [4.7, 1.88, 21.36], [6.58, 7.51, 21.4], [6.58, 10.03, 22.23], [4.7, 4.35, 22.26], [8.46, 9.98, 2.72], [10.34, 4.38, 2.75], [10.34, 1.87, 3.58], [8.46, 7.49, 3.62], [10.34, 10.66, 4.41], [8.46, 4.98, 4.52], [8.46, 2.5, 5.36], [10.34, 8.14, 5.38], [8.46, -0.0, 6.22], [10.34, 5.59, 6.27], [8.46, 8.74, 7.09], [10.35, 3.08, 7.19], [10.35, 0.62, 8.0], [8.47, 6.21, 8.07], [10.33, 9.38, 8.83], [8.47, 3.68, 8.96], [8.47, 1.22, 9.79], [10.35, 6.86, 9.75], [10.38, 4.36, 10.52], [8.47, 9.98, 10.6], [8.47, 7.6, 11.39], [10.42, 1.81, 11.71], [10.4, 10.64, 12.24], [10.37, 5.08, 12.75], [10.34, 7.6, 13.29], [8.47, 1.98, 13.56], [8.47, 4.33, 14.32], [10.35, 10.05, 14.5], [10.39, 1.25, 15.21], [8.47, 6.88, 15.21], [8.47, 9.4, 16.08], [10.38, 3.78, 16.06], [8.47, 0.65, 16.93], [10.34, 6.27, 16.97], [10.34, 8.76, 17.85], [8.46, 3.13, 17.86], [10.34, 11.3, 18.71], [8.46, 5.64, 18.72], [10.34, 2.53, 19.58], [8.46, 8.16, 19.62], [8.46, 10.65, 20.48], [10.34, 5.03, 20.56], [8.46, 1.87, 21.36], [10.34, 7.51, 21.4], [10.34, 10.03, 22.23], [8.46, 4.34, 22.26]], "top_of_the_easiest_route_A": [[2.82, 4.99, 0.6], [0.94, 8.1, 1.35], [0.94, 2.46, 23.63], [2.82, 10.62, 24.38], [6.58, 4.99, 0.6], [4.7, 8.1, 1.35], [4.7, 2.46, 23.63], [6.58, 10.62, 24.38], [10.34, 4.99, 0.6], [8.46, 8.1, 1.35], [8.46, 2.46, 23.63], [10.34, 10.62, 24.38], [0.94, 6.16, 0.24], [0.94, 3.66, 0.82], [2.82, 9.24, 1.07], [2.82, 6.86, 1.88], [0.94, 1.26, 1.99], [0.94, 6.9, 22.99], [2.82, 1.22, 23.1], [2.82, 3.6, 23.9], [0.94, 9.29, 24.16], [0.94, 0.52, 24.74], [4.7, 6.16, 0.24], [4.7, 3.66, 0.82], [6.58, 9.24, 1.07], [6.58, 6.86, 1.88], [4.7, 1.26, 1.99], [4.7, 6.9, 22.99], [6.58, 1.22, 23.1], [6.58, 3.6, 23.9], [4.7, 9.29, 24.16], [4.7, 0.52, 24.74], [8.46, 6.16, 0.24], [8.46, 3.66, 0.82], [10.34, 9.24, 1.07], [10.34, 6.86, 1.88], [8.46, 1.26, 1.99], [8.46, 6.9, 22.99], [10.34, 1.22, 23.1], [10.34, 3.6, 23.9], [8.46, 9.29, 24.16], [8.46, 0.52, 24.74], [2.82, 0.0, 2.1], [0.94, 3.14, 3.11], [2.82, 6.26, 4.08], [0.94, 9.41, 4.88], [2.82, 1.26, 5.78], [0.95, 4.36, 6.74], [2.83, 7.5, 7.58], [0.94, 10.64, 8.42], [2.82, 2.46, 9.48], [0.91, 5.7, 10.31], [2.8, 8.72, 11.08], [0.7, 0.37, 11.99], [0.95, 6.25, 13.05], [2.84, 3.05, 13.81], [0.92, 11.17, 14.66], [2.85, 8.1, 15.6], [0.94, 5.06, 16.52], [2.81, 1.87, 17.39], [0.96, 10.01, 18.29], [2.83, 6.88, 19.21], [0.94, 3.78, 20.08], [2.82, 0.63, 20.91], [0.94, 8.77, 21.87], [2.82, 5.64, 22.87], [6.58, 0.01, 2.09], [4.7, 3.14, 3.11], [6.58, 6.26, 4.08], [4.7, 9.42, 4.88], [6.57, 1.27, 5.75], [4.7, 4.36, 6.75], [6.58, 7.52, 7.63], [4.69, 10.65, 8.41], [6.61, 2.45, 9.43], [4.74, 5.64, 10.36], [6.61, 8.94, 11.26], [4.73, 0.43, 11.96], [4.73, 6.21, 13.09], [6.67, 3.06, 13.82], [4.71, 11.26, 14.74], [6.56, 8.12, 15.63], [4.72, 4.96, 16.53], [6.63, 1.86, 17.36], [4.7, 10.01, 18.29], [6.58, 6.88, 19.22], [4.71, 3.76, 20.08], [6.58, 0.63, 20.91], [4.7, 8.77, 21.88], [6.58, 5.64, 22.87], [10.34, 0.01, 2.1], [8.46, 3.14, 3.11], [10.34, 6.26, 4.08], [8.46, 9.41, 4.86], [10.35, 1.27, 5.75], [8.47, 4.37, 6.75], [10.34, 7.54, 7.62], [8.44, 10.67, 8.31], [10.37, 2.47, 9.44], [8.47, 5.7, 10.34], [10.25, 9.16, 11.41], [8.9, 0.52, 11.83], [8.49, 6.26, 13.08], [10.38, 3.14, 13.91], [8.59, 11.08, 14.55], [10.36, 8.43, 15.43], [8.51, 5.07, 16.53], [10.34, 1.85, 17.38], [8.46, 10.01, 18.28], [10.35, 6.91, 19.15], [8.46, 3.78, 20.08], [10.34, 0.63, 20.91], [8.46, 8.77, 21.87], [10.34, 5.64, 22.85], [0.94, 9.98, 2.71], [2.82, 4.38, 2.75], [2.82, 1.87, 3.58], [0.94, 7.5, 3.62], [2.82, 10.67, 4.41], [0.94, 5.0, 4.51], [0.95, 2.53, 5.36], [2.82, 8.15, 5.37], [0.94, 0.01, 6.22], [2.83, 5.61, 6.27], [0.95, 8.76, 7.08], [2.83, 3.1, 7.19], [2.82, 0.64, 8.01], [0.94, 6.26, 8.04], [2.82, 9.39, 8.85], [0.96, 3.76, 8.94], [0.95, 1.2, 9.84], [2.84, 6.88, 9.74], [2.81, 4.41, 10.52], [2.74, 10.62, 12.26], [0.84, 7.69, 11.42], [2.81, 1.79, 11.72], [2.85, 5.04, 12.76], [2.84, 7.56, 13.3], [0.95, 1.91, 13.58], [0.98, 4.37, 14.34], [2.87, 10.0, 14.52], [2.82, 1.23, 15.24], [0.92, 6.95, 15.18], [1.01, 9.38, 16.11], [2.82, 3.76, 16.08], [0.95, 0.6, 16.92], [2.85, 6.24, 16.98], [2.84, 8.74, 17.85], [0.94, 3.15, 17.86], [2.83, 11.28, 18.72], [0.95, 5.64, 18.74], [2.82, 2.52, 19.6], [0.96, 8.15, 19.63], [0.94, 10.64, 20.5], [2.83, 5.01, 20.56], [0.94, 1.87, 21.36], [2.82, 7.5, 21.4], [2.82, 10.02, 22.23], [0.94, 4.34, 22.26], [4.7, 9.98, 2.71], [6.58, 4.39, 2.75], [6.58, 1.88, 3.56], [4.7, 7.5, 3.62], [6.58, 10.67, 4.4], [4.7, 5.0, 4.52], [4.69, 2.53, 5.36], [6.58, 8.15, 5.39], [4.7, 0.01, 6.22], [6.58, 5.63, 6.29], [4.7, 8.76, 7.08], [6.58, 3.1, 7.16], [6.55, 0.64, 7.96], [4.72, 6.24, 8.08], [6.56, 9.42, 8.87], [4.71, 3.73, 8.96], [4.72, 1.21, 9.84], [6.58, 6.97, 9.81], [6.62, 4.35, 10.52], [4.65, 9.98, 10.57], [4.73, 7.65, 11.45], [6.72, 1.75, 11.67], [8.03, 10.0, 12.65], [6.62, 5.04, 12.75], [6.58, 7.54, 13.36], [4.77, 1.92, 13.56], [4.74, 4.31, 14.34], [6.49, 10.0, 14.45], [6.65, 1.2, 15.19], [4.72, 6.85, 15.23], [4.7, 9.36, 16.12], [6.63, 3.76, 16.08], [4.71, 0.62, 16.96], [6.58, 6.25, 16.99], [6.58, 8.74, 17.87], [4.72, 3.1, 17.87], [6.59, 11.27, 18.72], [4.71, 5.62, 18.73], [6.59, 2.51, 19.58], [4.7, 8.15, 19.64], [4.7, 10.64, 20.5], [6.58, 5.02, 20.57], [4.7, 1.86, 21.37], [6.58, 7.5, 21.4], [6.58, 10.02, 22.23], [4.7, 4.34, 22.26], [8.46, 9.98, 2.7], [10.34, 4.39, 2.75], [10.34, 1.88, 3.57], [8.46, 7.49, 3.61], [10.34, 10.66, 4.4], [8.46, 5.0, 4.51], [8.46, 2.53, 5.36], [10.34, 8.15, 5.38], [8.46, 0.02, 6.15], [10.34, 5.64, 6.29], [8.45, 8.76, 7.06], [10.35, 3.11, 7.15], [10.35, 0.65, 7.97], [8.46, 6.26, 8.06], [10.34, 9.44, 8.87], [8.47, 3.77, 8.94], [8.48, 1.24, 9.72], [10.33, 6.98, 9.77], [10.35, 4.4, 10.48], [8.43, 10.1, 10.38], [8.5, 7.68, 11.44], [10.47, 2.14, 11.76], [12.24, 9.98, 10.55], [10.35, 5.04, 12.74], [10.37, 7.61, 13.3], [8.54, 1.9, 13.52], [8.5, 4.37, 14.35], [10.5, 10.2, 13.49], [10.36, 1.22, 15.22], [8.51, 6.96, 15.2], [8.41, 9.38, 16.12], [10.36, 3.77, 16.12], [8.49, 0.58, 16.9], [10.36, 6.37, 16.9], [10.35, 8.79, 17.8], [8.48, 3.15, 17.86], [10.35, 11.26, 18.72], [8.47, 5.65, 18.74], [10.34, 2.52, 19.59], [8.46, 8.15, 19.63], [8.46, 10.64, 20.49], [10.34, 5.04, 20.54], [8.46, 1.87, 21.36], [10.34, 7.51, 21.38], [10.34, 10.02, 22.23], [8.46, 4.34, 22.26]]}, "run_times": ["search for forms and paths on the learned potential PET-MAD (251 atoms): 36,358 s on 16 vCPUs (AMD EPYC).", "r²SCAN relaxations of forms, paths and saddles in the DFT code, 31 runs (251 atoms): 58 to 11,940 s each on 16 vCPUs (AMD EPYC, AMD EPYC 9755, Intel Xeon, Intel Xeon 6975P-C).", "search for forms and paths on the learned potential PET-MAD, 13 runs (95 to 251 atoms): 2 to 4,370 s each on 8 vCPUs (AMD EPYC, Intel Xeon).", "r²SCAN single point, with a search for lower electronic states, in the DFT code, 15 runs (251 to 324 atoms): 64 to 96 s each on one H100.", "PBEsol stresses of the perfect crystal, for its lattice, in the DFT code (3 atoms): 6 s on 16 vCPUs (AMD EPYC).", "PBEsol single point, with a search for lower electronic states, in the DFT code, 3 runs (251 atoms): 33 to 38 s each on one H100.", "RPBE stresses of the perfect crystal, for its lattice, in the DFT code (3 atoms): 6 s on 16 vCPUs (AMD EPYC).", "RPBE single point, with a search for lower electronic states, in the DFT code, 4 runs (251 to 252 atoms): 33 to 35 s each on one H100.", "r²SCAN single point, with a search for lower electronic states, in the DFT code, 5 runs (95 to 252 atoms): 28 to 60 s each on one H200.", "PBEsol single point, with a search for lower electronic states, in the DFT code (252 atoms): 29 s on one H200.", "r²SCAN relaxations of forms, paths and saddles in the DFT code, 6 runs (95 atoms): 194 to 297 s each on 8 vCPUs (AMD EPYC).", "r²SCAN single point, with a search for lower electronic states, in the DFT code, 7 runs (95 to 96 atoms): 327 to 537 s each on 8 vCPUs (AMD EPYC).", "r²SCAN single point, with a search for lower electronic states, in the DFT code, in which at least one calculation stopped for want of memory, 4 runs (95 atoms): 444 to 504 s each on 8 vCPUs (AMD EPYC).", "PBEsol single point, with a search for lower electronic states, in the DFT code, 3 runs (95 to 96 atoms): 125 to 149 s each on 8 vCPUs (AMD EPYC).", "RPBE single point, with a search for lower electronic states, in the DFT code, 3 runs (95 to 96 atoms): 136 to 151 s each on 8 vCPUs (AMD EPYC).", "r²SCAN relaxation (95 atoms): 125 s on 8 vCPUs (Intel Xeon).", "r²SCAN relaxation (323 atoms): 18 s on one H100."]}